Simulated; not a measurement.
{"property": "segregation of a dopant, solute or vacancy to a planar fault", "host": "Pt", "host_structure": "fcc", "fault": "coherent twin boundary on (1 1 1)", "guest": "interstitial O", "series": ["Interstitials at the coherent twin boundary on (1 1 1) in fcc Pt"], "definition": "A segregation energy is that of the cell with the guest at a site, less that with it at the reference, 6.3 Å from the fault's middle. A negative one means that the fault binds the guest.", "method": "r²SCAN, with plane waves and PAW, in a fixed periodic cell of 192 sites, in which the faults lie 18 Å apart and the guest 9.7 Å from its images. The learned potential PET-MAD, which knows no charge, relaxed 10 starts, in the empty spheres near the fault and far from it. r²SCAN relaxed every atom from 5 starts, among them the potential's lowest forms, keeping each start's symmetry. The plane waves faded out smoothly about a cutoff of 570 eV, with Gaussian smearing of 0.2 eV, and energies are taken to zero width. It was relaxed on 4×4×1 k-points, and its energy is on 7×7×2. The DFT code's search for lower electronic states ran on each final structure, on the coarser mesh, and included magnetic ones. PBEsol and RPBE repeated the main sites as single points on r²SCAN's structures, at 510 and 510 eV. The structures were scaled by 0.994 for PBEsol and 1.013 for RPBE, which brings the pure host to that functional's own volume. There is no spin–orbit coupling, and no vibration or temperature. Neighbours are listed out to 3.40 Å, or to 1.22 times the nearest one's distance if that is more.", "known_errors": "These segregation energies haven't been checked against measurements. Wider or longer cells, or denser k-meshes, moved the energies of ten substitutional solutes in nonmagnetic elemental metals by 0.005 eV (5%) on average, and at most by 0.02. Larger cells weren't tried in compounds. A search with three times the starts and no symmetry changed one of 13 cases drawn at random, none of them an interstitial, by over 0.01 eV. That was Ni in TiN, by 0.06, which can leave its site in several directions. A metal's expansion is an estimate, corrected by the finer mesh's stress and a guessed stiffness, and can differ by 0.05 Å from its relaxed structure's.", "segregation_energy_on_the_lowest_site_found_in_the_fault's_own_layers_eV": {"r2SCAN": -0.242, "PBEsol": -0.229, "RPBE": -0.209}, "agreement": "The methods agree on the sign. They span 0.033, or 15% of their mean size.", "sites": [{"height_ang": -0.46, "segregation_energy_eV": {"r2SCAN": -0.06}, "r2SCAN": {"neighbours_ang": "3 Pt at 2.033, 1 Pt at 2.062, 1 Pt at 2.886, 3 Pt at 3.118, 6 Pt at 3.358", "bader_charge_e": -0.82, "segregation_on_the_coarser_mesh_eV": -0.052}}, {"height_ang": -1.69, "segregation_energy_eV": {"r2SCAN": -0.242, "PBEsol": -0.229, "RPBE": -0.209}, "r2SCAN": {"neighbours_ang": "3 Pt at 2.001, 1 Pt at 2.008, 3 Pt at 3.204, 6 Pt at 3.266, 3 Pt at 3.309", "bader_charge_e": -0.82, "segregation_on_the_coarser_mesh_eV": -0.229}}, {"height_ang": -2.86, "segregation_energy_eV": {"r2SCAN": -0.073}, "r2SCAN": {"neighbours_ang": "3 Pt at 1.997, 1 Pt at 2.008, 3 Pt at 3.200, 6 Pt at 3.272, 3 Pt at 3.289", "bader_charge_e": -0.82, "segregation_on_the_coarser_mesh_eV": -0.061}}, {"height_ang": -4.0, "segregation_energy_eV": {"r2SCAN": 0.024}, "r2SCAN": {"neighbours_ang": "3 Pt at 1.995, 1 Pt at 2.001, 3 Pt at 3.201, 6 Pt at 3.264, 3 Pt at 3.288", "bader_charge_e": -0.82, "segregation_on_the_coarser_mesh_eV": 0.031}}, {"height_ang": -6.27, "role": "the reference", "stands_at_eV": 0.0, "r2SCAN": {"neighbours_ang": "3 Pt at 1.995, 1 Pt at 2.005, 3 Pt at 3.202, 6 Pt at 3.264, 3 Pt at 3.292", "bader_charge_e": -0.82}}], "relaxation_volume_at_the_reference_from_the_cell's_pressure_r2SCAN_ang3": 12.3, "clean_fault_r2SCAN": {"energy_mJ_per_m2": 163, "expansion_along_the_normal_ang": 0.04, "volume_for_each_site_ang3": 15.34}, "perfect_crystal_r2SCAN": {"space_group": "Fm-3m (225)", "unstrained_cell_to_which_the_indices_refer": {"a_ang": 3.942, "b_ang": 3.942, "c_ang": 3.942, "alpha": 90.0, "beta": 90.0, "gamma": 90.0}, "bulk_modulus_at_fixed_shape_and_sites_GPa": 271}, "structures_r2SCAN": {"about": "The atoms are those nearest the guest, in Å from it, with z along the fault's normal.", "cell_ang": [[8.361, -4.827, 0.0], [0.0, 9.655, 0.0], [0.0, 0.0, 36.49]], "at_a_height_of_-1.69_ang": ["O 0.000 0.000 0.000", "Pt -1.628 -0.940 -0.687", "Pt 0.000 1.879 -0.687", "Pt 1.628 -0.940 -0.687", "Pt 0.000 0.000 2.008", "Pt 2.722 1.571 -0.625", "Pt 0.000 -3.143 -0.625", "Pt -2.722 1.571 -0.625", "Pt 1.388 2.411 1.710", "Pt 2.782 -0.003 1.710", "Pt -1.394 -2.408 1.710", "Pt 1.394 -2.408 1.710", "Pt -2.782 -0.003 1.710", "Pt -1.388 2.411 1.710", "Pt 1.377 0.795 -2.902", "Pt 0.000 -1.590 -2.902", "Pt -1.377 0.795 -2.902", "Pt -1.391 4.135 -0.626", "Pt 2.885 -3.272 -0.626", "Pt -1.424 -0.822 4.107", "Pt 0.000 1.644 4.107", "Pt 1.424 -0.822 4.107", "Pt -2.864 -1.654 -2.953", "Pt 2.864 -1.654 -2.953", "Pt 0.000 3.307 -2.953", "Pt 4.175 2.410 1.694", "Pt 0.000 -4.820 1.694", "Pt -4.175 2.410 1.694", "Pt 2.735 3.206 -2.910", "Pt 4.144 0.766 -2.910"], "at_the_reference": ["O 0.000 0.000 0.000", "Pt 1.627 0.940 -0.671", "Pt 0.000 -1.879 -0.671", "Pt -1.627 0.940 -0.671", "Pt 0.000 0.000 2.005", "Pt -2.724 -1.573 -0.598", "Pt 2.724 -1.573 -0.598", "Pt 0.000 3.146 -0.598", "Pt 1.403 2.401 1.709", "Pt 2.781 0.014 1.709", "Pt -1.378 -2.416 1.709", "Pt 1.378 -2.416 1.709", "Pt -2.781 0.014 1.709", "Pt -1.403 2.401 1.709", "Pt -1.379 -0.796 -2.881", "Pt 0.000 1.593 -2.881", "Pt 1.379 -0.796 -2.881", "Pt 1.392 -4.132 -0.601", "Pt -2.883 3.271 -0.601", "Pt -1.422 -0.821 4.093", "Pt 0.000 1.642 4.093", "Pt 1.422 -0.821 4.093", "Pt 2.866 1.654 -2.933", "Pt 0.000 -3.309 -2.933", "Pt -2.866 1.654 -2.933", "Pt -4.158 -2.400 1.695", "Pt 0.000 4.801 1.695", "Pt 4.158 -2.400 1.695", "Pt 4.145 -0.767 -2.889", "Pt -2.736 -3.206 -2.889"]}, "run_times": ["r²SCAN relaxation of the perfect crystal, in the DFT code (1 atoms): 16 s on 8 vCPUs (AMD EPYC).", "r²SCAN relaxation of a fault, with single points of it and of the perfect crystal, in the DFT code, in which at least one calculation stopped for want of memory (16 atoms): 1,510 s on 16 vCPUs (Intel Xeon).", "a search of a guest's sites and forms on the learned potential PET-MAD (192 atoms): 108 s on 16 vCPUs (AMD EPYC).", "r²SCAN runs of the wide cell without a guest, in the DFT code (192 atoms): 172 s on 16 vCPUs (Intel Xeon 6975P-C).", "r²SCAN runs of the wide cell without a guest, in the DFT code (192 atoms): 38 s on one H100.", "r²SCAN relaxation and single point of a guest at one site, in the DFT code, 4 runs (193 atoms): 2,448 to 3,840 s each on 32 vCPUs (AMD EPYC, AMD EPYC 9755, Intel Xeon).", "r²SCAN relaxation and single point of a guest at one site, in the DFT code (193 atoms): 99 s on one H100.", "PBEsol search for the perfect crystal's volume, in the DFT code (1 atoms): 5 s on 8 vCPUs (AMD EPYC).", "PBEsol single points on r²SCAN's structures, in the DFT code, 2 runs (193 atoms): 1,467 to 1,730 s each on 16 vCPUs (AMD EPYC 9755, Intel Xeon 6975P-C).", "RPBE search for the perfect crystal's volume, in the DFT code (1 atoms): 5 s on 8 vCPUs (AMD EPYC).", "RPBE single points on r²SCAN's structures, in the DFT code, 2 runs (193 atoms): 1,700 to 3,858 s each on 16 vCPUs (Intel Xeon 6975P-C, Intel Xeon Platinum 8259CL)."]}